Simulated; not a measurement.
{"material": "Cm B₄C(010) on C2/c YNbO₄(010)", "family": "junctions of semiconductors and insulators", "design": {"substrate": "YNbO4", "film": "B4C", "fit": 1}, "method": "One abrupt interface between two stoichiometric slabs in vacuum, at 0 K, with the film strained to the substrate. Indices are on the axes of each space group's standard setting. Each crystal was relaxed beforehand in r²SCAN+rVV10 in VASP. The learned potential PET-MAD ranked its faces and endings, and with D3 chose the arrangement, and but for magnetic metals and some other magnets set the film's thinning and inner displacements and each slab's far face, which DFT holds as they are. r²SCAN+rVV10 in our DFT code (PAW, 480 eV, dipole correction) relaxed up to 6 Å on each side of the interface, and the same atoms of each slab alone, for up to three pairs of endings. The values are those of the pair with the highest work of separation less the cost of its two cuts, which is the potential's less what the bare slabs gain in DFT. Band edges are those of the unstrained bulk crystals in HSE06, plus any spin–orbit shift from r²SCAN in VASP, lined up by the atoms' potentials in each slab's middle, and followed to the interface along any field there.", "check_against_measurements": {"summary": "The valence offsets were compared with published measurements on 103 pairs, whatever face was measured, and the conduction offsets on 40, many of them derived from measured gaps. They were 0.91 and 0.93 eV off (root mean square). Half of the valence offsets were within 0.38 eV, but 19 missed by over 1 eV, and the worst by 3.9 eV. Sorted afterwards, those with a face that is said to be made neutral by a partly filled plane, or with a warning of a field, did no better than predicting no change, and those with a gap of over 6 eV were about 1.2 eV off. The work and the dipole are unchecked. About a fifth of the library was added after this comparison: most of its magnets, ordered alloys and semimetals, every crystal of over 24 atoms, and those with Pr, Nd or a noble gas.", "properties": {"valence offset": {"bar": "missed, with a mean error in a change of 0.92 eV, against a bar of 0.35 and 1.76 for predicting no change", "least_change_taken_as_resolved": "0.95 eV"}, "conduction offset": {"bar": "missed, with a mean error in a change of 0.70 eV, against a bar of 0.35 and 1.42 for predicting no change", "least_change_taken_as_resolved": "0.95 eV"}}}, "known_limit": "Our DFT code often warns that a k-mesh, which is shifted off Γ, lacks the crystal's symmetry. For 107 bulk crystals with that warning, the HSE06 gaps were within 0.1 eV of VASP's. Its effect on the slabs is untested.", "warnings": ["B₄C is a small ordered cell, which stands for a crystal whose mixed atoms are usually disordered. Its gap and band edges may differ from a random one's by a few tenths of an eV.", "Real boron carbide's gap is much narrower than any ordered cell's.", "Nothing tests how far the two crystals would react in time, or whether this interface could be grown. Other faces, endings or oxygen contents can give very different values."], "caution": "Some of these results are doubtful; see the notes after them.", "substrate": {"formula": "YNbO4", "space_group": "C2/c", "lattice_lengths_A": [7.042, 10.927, 5.073], "face": "(010)", "cells_in_the_ending": 1, "outer_planes_before_relaxing": "O₂, YNb at 1.0 Å, O₂ at 2.0 Å, O₂ at 2.7 Å", "on_the_relaxed_bare_face": "each element's outermost atom lies at a depth of 0.0 Å for O, 1.0 Å for Y and 1.1 Å for Nb", "hse06_gap_eV": 5.18, "r2scan_rvv10_gap_without_spin_orbit_coupling_eV": 4.1, "spin_orbit_coupling_included": true, "bare_ionisation_energy_eV": 8.47, "bare_electron_affinity_eV": 3.29}, "film": {"formula": "B4C", "space_group": "Cm", "lattice_lengths_A": [8.747, 5.592, 5.041], "face": "(010)", "cells_in_the_ending": 1, "outer_planes_before_relaxing": "B₂, B₂ at 0.5 Å, B₄C₃ at 1.4 Å, B₂ at 2.3 Å", "on_the_relaxed_bare_face": "each element's outermost atom lies at a depth of 0.0 Å for B and 1.3 Å for C", "note": "The lattice lengths are the unstrained crystal's, and the bare levels the strained film's.", "hse06_gap_eV": 3.78, "r2scan_rvv10_gap_without_spin_orbit_coupling_eV": 3.19, "spin_orbit_coupling_included": false, "bare_ionisation_energy_eV": 6.18, "bare_electron_affinity_eV": 2.4}, "fit": "2 cells of B₄C(010) on 3 of YNbO₄(010), with [001] along [001], in 80.2 Å² and 324 atoms; the film is strained by +3.9% and −0.1% in the plane and −0.6% along its normal", "values": {"valence_offset_eV": 2.67, "conduction_offset_eV": 1.27, "work_of_separation_J_per_m2": 1.59, "shortest_distance_across_A": 1.42, "interface_dipole_eV": 0.38, "alignment": "staggered (type II), with the lower conduction edge in YNbO₄ and the higher valence edge in B₄C"}, "standard_errors": {}, "definitions": {"valence_offset_eV": "The film's valence edge less the substrate's.", "conduction_offset_eV": "The film's conduction edge less the substrate's.", "work_of_separation_J_per_m2": "The energy to part the interface into two relaxed slabs, with the film still strained.", "shortest_distance_across_A": "The shortest distance between an atom of the substrate and one of the film.", "interface_dipole_eV": "How far joining raises the film's levels against the substrate's, from where a common vacuum level puts them."}, "search": ["the learned potential PET-MAD, with D3's dispersion, relaxed 32 placings of 2 pairs of endings, and has a work of separation of 1.77 J/m² for this one", "YNbO₄ ends, before relaxing and in one cell of its face, in O₂, YNb at 1.0 Å, O₂ at 2.0 Å, O₂ at 2.7 Å", "B₄C ends, before relaxing and in one cell of its face, in B₂, B₂ at 0.5 Å, B₄C₃ at 1.4 Å, B₂ at 2.3 Å"], "other_endings": ["in the same DFT with B₄C ending in B, B₂ at 0.5 Å, B at 1.0 Å, B₄C₃ at 1.9 Å (the cut goes through a plane of B₂, and leaves it partly filled, with B), which ranks 0.77 J/m² behind: valence offset +3.05 eV, conduction offset +1.65 eV, dipole +0.89 eV and work of separation 0.60 J/m², with a bare ionisation energy of 6.31 eV for B₄C and B–O nearest across (its joined cell's furthest atom, of O, moved 0.71 Å; less sure, for states deep in a bare slab's gap)"], "bonding": "shortest distance across 1.42 Å (B–O, the film's atom first); contacts within 1.17 times their covalent radii and 0.7 Å of both atoms' shortest: B–O 5.0 per nm² at 1.42–1.50 Å, C–Y 1.2 per nm² at 2.58 Å, B–Nb 1.2 per nm² at 2.62 Å, B–Y 5.0 per nm² at 2.77–3.10 Å", "structure": {"cell_A": [[5.073, 0.0, 0.0], [1.204, 15.81, 0.0], [0.0, 0.0, 51.84]], "symbols": "O O Y Nb O O O O Nb Y O O O O Y Nb O O O O Nb Y O O O O Y Nb O O O O Nb Y O O O O Y Nb O O O O Nb Y O O O O Y Nb O O O O Nb Y O O O O Y Nb O O O O Nb Y O O O O Y Nb O O O O Nb Y O O O O Y Nb O O O O Nb Y O O O O Y Nb O O O O Nb Y O O O O Y Nb O O O O Nb Y O O O O Y Nb O O O O Nb Y O O O O Y Nb O O O O Nb Y O O B B B B B B B B C C C B B B B B B B B B B B B C C C B B B B B B B B B B B B C C C B B B B B B B B B B B B C C C B B B B B B B B B B B B C C C B B B B B B B B B B B B C C C B B B B B B B B B B B B C C C B B B B B B B B B B B B C C C B B B B B B B B B B B B C C C B B B B B B B B B B B B C C C B B B B B B B B B B B B C C C B B B B B B B B B B B B C C C B B B B", "substrate_atoms": 144, "positions_from_the_learned_potential_A": [[5.23, 4.18, 6.66], [2.79, 1.1, 6.66], [1.47, 2.64, 7.65], [4.21, 5.27, 7.71], [2.98, 4.0, 8.53], [5.03, 1.26, 8.54], [2.44, 1.31, 9.34], [0.5, 3.96, 9.34], [1.27, 0.0, 10.12], [4.01, 2.64, 10.37], [5.13, 0.84, 11.24], [2.88, 4.43, 11.24], [2.66, 1.79, 12.13], [0.27, 3.48, 12.13], [4.21, 5.27, 13.03], [1.47, 2.64, 13.27], [0.31, 1.34, 14.09], [2.63, 3.93, 14.09], [5.17, 3.93, 14.78], [2.84, 1.34, 14.78], [4.01, 2.64, 15.6], [1.27, 0.0, 15.84], [2.81, 3.48, 16.74], [5.2, 1.79, 16.74], [5.4, 4.43, 17.59], [2.61, 0.84, 17.59], [1.47, 2.64, 18.49], [4.21, 5.27, 18.73], [3.05, 3.97, 19.55], [4.97, 1.3, 19.55], [2.43, 1.3, 20.24], [0.51, 3.97, 20.24], [1.27, 0.0, 21.06], [4.01, 2.64, 21.31], [0.07, 0.84, 22.2], [2.86, 4.43, 22.2], [2.63, 1.86, 23.1], [0.28, 3.48, 23.13], [4.21, 5.21, 23.99], [1.46, 2.64, 24.29], [0.15, 1.46, 25.08], [2.67, 3.84, 25.28], [5.14, 4.08, 25.79], [2.73, 1.33, 25.62], [3.96, 2.56, 26.49], [2.57, 15.79, 26.79], [3.13, 3.72, 27.99], [0.71, 2.34, 27.39], [5.63, 9.45, 6.66], [3.19, 6.37, 6.66], [1.87, 7.91, 7.65], [4.61, 10.54, 7.71], [3.39, 9.27, 8.53], [5.43, 6.53, 8.54], [2.84, 6.58, 9.34], [0.9, 9.23, 9.34], [1.67, 5.27, 10.12], [4.41, 7.91, 10.37], [5.54, 6.11, 11.24], [3.28, 9.7, 11.24], [3.06, 7.06, 12.13], [0.68, 8.75, 12.13], [4.61, 10.54, 13.03], [1.87, 7.9, 13.27], [0.71, 6.61, 14.09], [3.03, 9.2, 14.09], [5.57, 9.2, 14.78], [3.25, 6.61, 14.78], [4.41, 7.9, 15.6], [1.67, 5.27, 15.84], [3.21, 8.75, 16.74], [5.6, 7.06, 16.74], [5.8, 9.7, 17.59], [3.01, 6.11, 17.59], [1.87, 7.9, 18.49], [4.61, 10.54, 18.73], [3.45, 9.24, 19.55], [5.37, 6.57, 19.55], [2.83, 6.57, 20.24], [0.91, 9.24, 20.24], [1.67, 5.27, 21.06], [4.41, 7.9, 21.31], [0.48, 6.11, 22.2], [3.27, 9.7, 22.2], [3.09, 7.02, 23.16], [0.71, 8.72, 23.03], [4.64, 10.58, 23.89], [1.86, 7.91, 24.2], [0.69, 6.64, 25.14], [3.2, 9.05, 25.01], [5.72, 9.2, 25.59], [3.24, 6.48, 25.92], [4.47, 7.87, 26.29], [1.61, 5.12, 27.04], [3.3, 8.81, 27.53], [5.63, 7.38, 27.86], [6.03, 14.72, 6.66], [3.59, 11.64, 6.66], [2.27, 13.18, 7.65], [3.8, 0.0, 7.71], [3.79, 14.54, 8.53], [5.83, 11.8, 8.54], [3.24, 11.85, 9.34], [1.3, 14.5, 9.34], [2.07, 10.54, 10.12], [4.81, 13.18, 10.37], [5.94, 11.38, 11.24], [3.68, 14.97, 11.24], [3.47, 12.33, 12.13], [1.08, 14.02, 12.13], [5.01, 15.81, 13.03], [2.27, 13.17, 13.27], [1.11, 11.88, 14.09], [3.43, 14.47, 14.09], [5.97, 14.47, 14.78], [3.65, 11.88, 14.78], [4.81, 13.17, 15.6], [2.07, 10.54, 15.84], [3.61, 14.02, 16.74], [6.0, 12.33, 16.74], [6.2, 14.97, 17.59], [3.41, 11.38, 17.59], [2.27, 13.17, 18.49], [5.01, 15.81, 18.73], [3.85, 14.51, 19.55], [5.77, 11.84, 19.55], [3.23, 11.84, 20.24], [1.31, 14.51, 20.24], [2.07, 10.54, 21.06], [4.81, 13.17, 21.31], [0.88, 11.38, 22.2], [3.67, 14.97, 22.2], [3.5, 12.33, 23.03], [1.08, 14.05, 23.0], [3.81, 0.01, 23.9], [2.3, 13.23, 24.11], [1.2, 11.88, 24.87], [3.51, 14.46, 24.95], [6.08, 14.58, 25.63], [3.75, 11.82, 25.71], [4.88, 13.24, 26.41], [2.09, 10.66, 26.63], [3.81, 14.15, 27.54], [1.09, 12.45, 27.41], [1.94, 13.07, 45.17], [3.33, 13.93, 45.18], [3.35, 12.4, 44.65], [1.92, 14.6, 44.64], [1.86, 11.94, 43.88], [4.44, 13.5, 43.87], [3.45, 15.07, 43.9], [2.34, 9.57, 44.11], [6.05, 13.5, 43.85], [3.33, 8.61, 43.77], [1.33, 10.52, 43.78], [1.87, 14.83, 42.93], [3.42, 12.2, 42.93], [4.13, 9.1, 42.54], [5.63, 10.02, 42.54], [3.4, 13.99, 42.45], [1.88, 13.05, 42.43], [5.65, 8.27, 42.0], [4.1, 10.84, 41.99], [3.53, 0.16, 41.1], [1.57, 9.52, 41.1], [5.63, 11.06, 41.1], [5.15, 13.53, 41.04], [3.23, 9.58, 41.09], [1.15, 12.57, 41.09], [4.09, 14.51, 41.1], [4.09, 10.85, 40.19], [5.66, 8.26, 40.18], [1.9, 13.05, 39.75], [3.39, 13.99, 39.74], [5.63, 10.04, 39.68], [4.14, 9.1, 39.66], [3.43, 12.22, 39.23], [1.85, 14.8, 39.22], [1.9, 12.01, 38.32], [4.4, 13.48, 38.32], [3.39, 15.03, 38.32], [2.3, 9.58, 38.32], [6.07, 13.54, 38.32], [3.38, 8.63, 38.32], [1.24, 10.56, 38.32], [1.85, 14.8, 37.41], [3.43, 12.22, 37.4], [4.14, 9.1, 36.97], [5.63, 10.04, 36.96], [3.39, 13.99, 36.9], [1.9, 13.05, 36.88], [5.66, 8.26, 36.45], [4.09, 10.85, 36.44], [3.53, 0.15, 35.54], [1.56, 9.53, 35.54], [5.63, 11.08, 35.54], [5.13, 13.54, 35.54], [3.23, 9.59, 35.54], [1.14, 12.58, 35.54], [4.08, 14.51, 35.54], [4.09, 10.85, 34.63], [5.66, 8.26, 34.62], [1.9, 13.05, 34.19], [3.39, 13.99, 34.18], [5.63, 10.04, 34.12], [4.14, 9.1, 34.11], [3.43, 12.22, 33.67], [1.85, 14.8, 33.66], [1.9, 12.01, 32.77], [4.41, 13.48, 32.77], [3.39, 15.03, 32.76], [2.31, 9.56, 32.83], [6.07, 13.54, 32.78], [3.38, 8.6, 32.78], [1.25, 10.54, 32.77], [1.86, 14.8, 31.88], [3.42, 12.22, 31.88], [4.1, 9.08, 31.44], [5.61, 10.0, 31.44], [3.4, 13.99, 31.33], [1.9, 13.05, 31.34], [5.63, 8.22, 30.89], [4.06, 10.88, 30.96], [3.55, 0.15, 29.94], [1.52, 9.51, 30.0], [5.64, 11.05, 30.05], [5.21, 13.53, 29.83], [3.16, 9.57, 30.07], [1.05, 12.51, 30.18], [4.24, 14.53, 30.16], [4.11, 10.75, 29.26], [5.51, 8.34, 29.02], [5.49, 10.04, 28.67], [3.98, 9.16, 28.72], [1.33, 5.16, 45.17], [2.73, 6.02, 45.18], [2.75, 4.49, 44.65], [1.32, 6.7, 44.64], [1.26, 4.03, 43.88], [3.84, 5.6, 43.87], [2.85, 7.16, 43.9], [1.74, 1.67, 44.11], [5.44, 5.59, 43.85], [2.73, 0.71, 43.77], [0.73, 2.62, 43.78], [1.26, 6.92, 42.93], [2.82, 4.29, 42.93], [3.53, 1.2, 42.54], [5.02, 2.12, 42.54], [2.8, 6.09, 42.45], [1.28, 5.14, 42.43], [5.05, 0.37, 42.0], [3.49, 2.94, 41.99], [4.13, 8.07, 41.1], [0.97, 1.61, 41.1], [5.02, 3.16, 41.1], [4.55, 5.63, 41.04], [2.62, 1.68, 41.09], [0.55, 4.66, 41.09], [3.49, 6.6, 41.1], [3.49, 2.94, 40.19], [5.06, 0.36, 40.18], [1.3, 5.15, 39.75], [2.79, 6.08, 39.74], [5.03, 2.13, 39.68], [3.53, 1.19, 39.66], [2.82, 4.31, 39.23], [1.25, 6.9, 39.22], [1.3, 4.1, 38.32], [3.8, 5.57, 38.32], [2.79, 7.12, 38.32], [1.69, 1.68, 38.32], [5.47, 5.64, 38.32], [2.78, 0.72, 38.32], [0.64, 2.65, 38.32], [1.25, 6.9, 37.41], [2.82, 4.31, 37.4], [3.53, 1.19, 36.97], [5.03, 2.13, 36.96], [2.79, 6.08, 36.9], [1.3, 5.15, 36.88], [5.06, 0.36, 36.45], [3.49, 2.94, 36.44], [4.13, 8.05, 35.54], [0.96, 1.62, 35.54], [5.02, 3.17, 35.54], [4.53, 5.63, 35.54], [2.63, 1.69, 35.54], [0.54, 4.67, 35.54], [3.48, 6.61, 35.54], [3.49, 2.94, 34.63], [5.06, 0.36, 34.62], [1.3, 5.15, 34.19], [2.79, 6.08, 34.18], [5.03, 2.13, 34.12], [3.53, 1.19, 34.11], [2.82, 4.31, 33.67], [1.25, 6.9, 33.66], [1.29, 4.12, 32.74], [3.81, 5.56, 32.74], [2.79, 7.1, 32.75], [1.74, 1.71, 32.79], [5.46, 5.62, 32.74], [2.8, 0.73, 32.75], [0.65, 2.66, 32.77], [1.25, 6.88, 31.84], [2.82, 4.31, 31.82], [3.55, 1.22, 31.41], [5.06, 2.15, 31.41], [2.8, 6.06, 31.3], [1.29, 5.15, 31.25], [5.09, 0.34, 30.92], [3.53, 2.95, 30.87], [4.08, 8.01, 30.03], [1.05, 1.6, 30.04], [5.1, 3.19, 29.97], [4.57, 5.6, 29.72], [2.68, 1.67, 29.97], [0.55, 4.66, 29.93], [3.56, 6.58, 30.03], [3.58, 2.83, 29.06], [5.09, 0.42, 29.18], [5.2, 2.05, 28.65], [3.68, 1.13, 28.51]], "relaxed_positions_A": [[5.23, 4.18, 6.66], [2.79, 1.1, 6.66], [1.47, 2.64, 7.65], [4.21, 5.27, 7.71], [2.98, 4.0, 8.53], [5.03, 1.26, 8.54], [2.44, 1.31, 9.34], [0.5, 3.96, 9.34], [1.27, 0.0, 10.12], [4.01, 2.64, 10.37], [5.13, 0.84, 11.24], [2.88, 4.43, 11.24], [2.66, 1.79, 12.13], [0.27, 3.48, 12.13], [4.21, 5.27, 13.03], [1.47, 2.64, 13.27], [0.31, 1.34, 14.09], [2.63, 3.93, 14.09], [5.17, 3.93, 14.78], [2.84, 1.34, 14.78], [4.01, 2.64, 15.6], [1.27, 0.0, 15.84], [2.81, 3.48, 16.74], [5.2, 1.79, 16.74], [5.4, 4.43, 17.59], [2.61, 0.84, 17.59], [1.47, 2.64, 18.49], [4.21, 5.27, 18.73], [3.05, 3.97, 19.55], [4.97, 1.3, 19.55], [2.43, 1.3, 20.24], [0.51, 3.97, 20.24], [1.27, 0.0, 21.06], [4.01, 2.64, 21.31], [0.07, 0.84, 22.2], [2.86, 4.43, 22.2], [2.63, 1.82, 23.04], [0.27, 3.5, 23.15], [4.19, 5.23, 24.07], [1.5, 2.63, 24.26], [0.12, 1.51, 25.05], [2.67, 3.82, 25.19], [5.1, 4.16, 25.95], [2.69, 1.32, 25.61], [3.96, 2.58, 26.44], [2.61, 15.77, 26.88], [3.07, 3.63, 28.01], [0.61, 2.25, 27.43], [5.63, 9.45, 6.66], [3.19, 6.37, 6.66], [1.87, 7.91, 7.65], [4.61, 10.54, 7.71], [3.39, 9.27, 8.53], [5.43, 6.53, 8.54], [2.84, 6.58, 9.34], [0.9, 9.23, 9.34], [1.67, 5.27, 10.12], [4.41, 7.91, 10.37], [5.54, 6.11, 11.24], [3.28, 9.7, 11.24], [3.06, 7.06, 12.13], [0.68, 8.75, 12.13], [4.61, 10.54, 13.03], [1.87, 7.9, 13.27], [0.71, 6.61, 14.09], [3.03, 9.2, 14.09], [5.57, 9.2, 14.78], [3.25, 6.61, 14.78], [4.41, 7.9, 15.6], [1.67, 5.27, 15.84], [3.21, 8.75, 16.74], [5.6, 7.06, 16.74], [5.8, 9.7, 17.59], [3.01, 6.11, 17.59], [1.87, 7.9, 18.49], [4.61, 10.54, 18.73], [3.45, 9.24, 19.55], [5.37, 6.57, 19.55], [2.83, 6.57, 20.24], [0.91, 9.24, 20.24], [1.67, 5.27, 21.06], [4.41, 7.9, 21.31], [0.48, 6.11, 22.2], [3.27, 9.7, 22.2], [3.07, 7.02, 23.11], [0.72, 8.74, 23.02], [4.64, 10.57, 23.91], [1.86, 7.9, 24.2], [0.6, 6.71, 25.07], [3.2, 9.08, 24.99], [5.71, 9.21, 25.61], [3.17, 6.57, 25.82], [4.44, 7.87, 26.29], [1.5, 5.13, 27.56], [3.22, 8.77, 27.53], [5.58, 7.33, 27.87], [6.03, 14.72, 6.66], [3.59, 11.64, 6.66], [2.27, 13.18, 7.65], [3.8, 0.0, 7.71], [3.79, 14.54, 8.53], [5.83, 11.8, 8.54], [3.24, 11.85, 9.34], [1.3, 14.5, 9.34], [2.07, 10.54, 10.12], [4.81, 13.18, 10.37], [5.94, 11.38, 11.24], [3.68, 14.97, 11.24], [3.47, 12.33, 12.13], [1.08, 14.02, 12.13], [5.01, 15.81, 13.03], [2.27, 13.17, 13.27], [1.11, 11.88, 14.09], [3.43, 14.47, 14.09], [5.97, 14.47, 14.78], [3.65, 11.88, 14.78], [4.81, 13.17, 15.6], [2.07, 10.54, 15.84], [3.61, 14.02, 16.74], [6.0, 12.33, 16.74], [6.2, 14.97, 17.59], [3.41, 11.38, 17.59], [2.27, 13.17, 18.49], [5.01, 15.81, 18.73], [3.85, 14.51, 19.55], [5.77, 11.84, 19.55], [3.23, 11.84, 20.24], [1.31, 14.51, 20.24], [2.07, 10.54, 21.06], [4.81, 13.17, 21.31], [0.88, 11.38, 22.2], [3.67, 14.97, 22.2], [3.49, 12.32, 22.99], [1.1, 14.05, 22.98], [3.83, 0.01, 23.93], [2.32, 13.23, 24.11], [1.19, 11.88, 24.86], [3.55, 14.44, 24.92], [6.13, 14.57, 25.61], [3.72, 11.82, 25.66], [4.93, 13.21, 26.37], [2.1, 10.64, 26.64], [3.83, 14.07, 27.51], [1.1, 12.41, 27.41], [1.85, 13.04, 45.19], [3.24, 13.9, 45.2], [3.27, 12.37, 44.66], [1.84, 14.58, 44.65], [1.77, 11.91, 43.9], [4.35, 13.48, 43.88], [3.37, 15.04, 43.91], [2.25, 9.55, 44.12], [5.96, 13.47, 43.87], [3.24, 8.59, 43.78], [1.24, 10.5, 43.79], [1.78, 14.8, 42.94], [3.33, 12.17, 42.94], [4.05, 9.08, 42.55], [5.54, 9.99, 42.55], [3.31, 13.97, 42.46], [1.8, 13.02, 42.45], [5.57, 8.25, 42.01], [4.01, 10.82, 42.0], [3.44, 0.14, 41.11], [1.48, 9.49, 41.11], [5.54, 11.04, 41.11], [5.07, 13.51, 41.05], [3.14, 9.56, 41.1], [1.06, 12.54, 41.1], [4.0, 14.48, 41.11], [4.0, 10.82, 40.21], [5.57, 8.24, 40.2], [1.81, 13.03, 39.76], [3.3, 13.96, 39.75], [5.54, 10.01, 39.69], [4.05, 9.07, 39.68], [3.34, 12.19, 39.24], [1.77, 14.78, 39.23], [1.81, 11.98, 38.33], [4.31, 13.45, 38.33], [3.3, 15.0, 38.33], [2.21, 9.56, 38.33], [5.98, 13.52, 38.33], [3.29, 8.6, 38.33], [1.15, 10.53, 38.33], [1.77, 14.78, 37.43], [3.34, 12.19, 37.42], [4.05, 9.07, 36.98], [5.54, 10.01, 36.97], [3.3, 13.96, 36.91], [1.81, 13.03, 36.9], [5.57, 8.24, 36.46], [4.0, 10.82, 36.46], [3.44, 0.12, 35.55], [1.48, 9.5, 35.55], [5.54, 11.05, 35.55], [5.05, 13.51, 35.55], [3.14, 9.57, 35.55], [1.06, 12.55, 35.55], [3.99, 14.49, 35.55], [4.0, 10.82, 34.65], [5.57, 8.24, 34.64], [1.81, 13.03, 34.2], [3.3, 13.96, 34.19], [5.54, 10.01, 34.13], [4.05, 9.07, 34.12], [3.34, 12.19, 33.69], [1.77, 14.78, 33.68], [1.81, 11.99, 32.77], [4.32, 13.45, 32.77], [3.31, 15.0, 32.78], [2.2, 9.54, 32.8], [5.98, 13.52, 32.79], [3.29, 8.58, 32.79], [1.16, 10.53, 32.78], [1.78, 14.77, 31.9], [3.33, 12.2, 31.89], [4.02, 9.03, 31.44], [5.53, 9.98, 31.44], [3.3, 13.96, 31.33], [1.82, 13.03, 31.33], [5.54, 8.21, 30.88], [3.97, 10.86, 30.97], [3.47, 0.1, 30.02], [1.44, 9.51, 30.0], [5.54, 11.07, 30.06], [5.15, 13.58, 29.73], [3.07, 9.55, 30.07], [0.96, 12.54, 30.14], [4.1, 14.5, 30.13], [4.05, 10.69, 29.27], [5.43, 8.3, 29.01], [5.39, 10.03, 28.67], [3.9, 9.11, 28.72], [1.25, 5.14, 45.19], [2.64, 6.0, 45.2], [2.66, 4.47, 44.66], [1.23, 6.67, 44.65], [1.17, 4.01, 43.9], [3.75, 5.57, 43.88], [2.76, 7.14, 43.91], [1.65, 1.64, 44.12], [5.36, 5.57, 43.87], [2.64, 0.68, 43.78], [0.64, 2.59, 43.79], [1.18, 6.9, 42.94], [2.73, 4.27, 42.94], [3.44, 1.17, 42.55], [4.94, 2.09, 42.55], [2.71, 6.06, 42.46], [1.19, 5.12, 42.45], [4.97, 0.34, 42.01], [3.41, 2.91, 42.0], [4.04, 8.04, 41.11], [0.88, 1.59, 41.11], [4.94, 3.13, 41.11], [4.46, 5.6, 41.05], [2.54, 1.65, 41.1], [0.46, 4.64, 41.1], [3.4, 6.58, 41.11], [3.4, 2.92, 40.21], [4.97, 0.33, 40.2], [1.21, 5.12, 39.76], [2.7, 6.06, 39.75], [4.94, 2.11, 39.69], [3.45, 1.17, 39.68], [2.74, 4.29, 39.24], [1.16, 6.87, 39.23], [1.21, 4.08, 38.33], [3.71, 5.55, 38.33], [2.7, 7.1, 38.33], [1.61, 1.65, 38.33], [5.38, 5.61, 38.33], [2.69, 0.7, 38.33], [0.55, 2.63, 38.33], [1.16, 6.87, 37.43], [2.74, 4.29, 37.42], [3.45, 1.17, 36.98], [4.94, 2.11, 36.97], [2.7, 6.06, 36.91], [1.21, 5.12, 36.9], [4.97, 0.33, 36.46], [3.4, 2.92, 36.46], [4.05, 8.03, 35.55], [0.87, 1.6, 35.55], [4.94, 3.15, 35.55], [4.44, 5.61, 35.55], [2.54, 1.66, 35.55], [0.45, 4.65, 35.55], [3.39, 6.58, 35.55], [3.4, 2.92, 34.65], [4.97, 0.33, 34.64], [1.21, 5.12, 34.2], [2.7, 6.06, 34.19], [4.94, 2.11, 34.13], [3.45, 1.17, 34.12], [2.74, 4.29, 33.69], [1.16, 6.87, 33.68], [1.2, 4.1, 32.75], [3.71, 5.55, 32.75], [2.7, 7.07, 32.75], [1.62, 1.66, 32.78], [5.37, 5.6, 32.75], [2.69, 0.69, 32.77], [0.57, 2.65, 32.79], [1.17, 6.85, 31.84], [2.74, 4.29, 31.84], [3.47, 1.19, 31.44], [4.98, 2.12, 31.44], [2.71, 6.03, 31.29], [1.2, 5.12, 31.25], [5.01, 0.32, 30.97], [3.45, 2.93, 30.91], [3.99, 7.92, 30.01], [0.96, 1.56, 30.08], [5.01, 3.16, 29.98], [4.43, 5.56, 29.76], [2.6, 1.65, 30.01], [0.48, 4.65, 29.88], [3.37, 6.51, 29.92], [3.51, 2.77, 29.1], [5.02, 0.32, 29.21], [5.1, 1.96, 28.69], [3.58, 1.07, 28.55]], "largest_force_eV_per_A": 0.057}, "notes_on_the_results": {"warnings": ["The slab of B₄C carries a field, by which its levels are put 0.13 eV higher at the interface than in its middle. The values are less sure for that.", "Alone, the slab of B₄C has states deep in its gap, as a face that isn't fully reconstructed does. Its bare levels, the dipole and the work may therefore be far from a real surface's, and so may the line-up where the crystals hardly bond."]}, "run_times": ["structure search with the learned potential PET-MAD and D3 (324 atoms): 1,279 s on 16 vCPUs (AMD EPYC).", "r²SCAN+rVV10 potentials and edges of a bulk crystal in our DFT code, 2 runs (12 to 15 atoms): 5 s each on 16 vCPUs (AMD EPYC).", "HSE06 band edges of a bulk crystal in our DFT code, 2 runs (12 to 15 atoms): 6 to 24 s each on 16 vCPUs (AMD EPYC, Intel Xeon).", "r²SCAN+rVV10 relaxation of a slab in our DFT code, 5 runs (144 to 324 atoms): 105 to 2,769 s each on 16 vCPUs (AMD EPYC, Intel Xeon).", "r²SCAN+rVV10 single point of a slab in our DFT code, 5 runs (144 to 324 atoms): 62 to 459 s each on 16 vCPUs (Intel Xeon)."]}